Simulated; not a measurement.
{"formula": "Sn2Se3", "space_group": "Pnma", "property": "Bader charges", "method": {"name": "r²SCAN+rVV10, with Bader's analysis of the density", "program": "our DFT code", "known_error": "In our tests on over 100 crystals, our DFT code's and VASP's mean charges of an element differed by 0.01 e in the median, and by about 0.3 e at most, in perchlorates, where our DFT code's match a calculation with all the electrons."}, "notes": ["Sites are numbered by element in the order of the structure's list, and are given only where an element's atoms differ by 0.05 e or more.", "A Bader charge is not an oxidation state: in a salt it's usually smaller, and in an alloy it also counts how the atoms share the space.", "Our own script averages the atoms' charges, and gives any maximum of the density on a bond between two like atoms of a non-metal or metalloid to those atoms.", "The values leave out spin–orbit coupling."], "caution": "The crystal's structure or ground state is in some doubt; see the notes after the results.", "values": {"mean_charges_e": {"Sn": 1.14, "Se": -0.76}, "charges_of_unlike_sites_e": {"Sn1": 0.91, "Sn2": 1.37, "Se1": -0.73, "Se2": -0.78, "Se3": -0.77}, "mean_basin_volumes_Å3": {"Sn": 21.6, "Se": 30.5}}, "structure": {"cell": {"a": 9.372, "b": 3.929, "c": 14.643}, "sites": [["Sn", "4c", 0.0229, 0.25, 0.1655], ["Sn", "4c", 0.1624, 0.25, 0.5522], ["Se", "4c", 0.0212, 0.25, 0.3904], ["Se", "4c", 0.1608, 0.25, 0.9925], ["Se", "4c", 0.2848, 0.25, 0.7154]], "relaxed_in": "r²SCAN+rVV10", "starting_structure": "a guess, made by putting other elements into another crystal's structure, and relaxing or resizing it with learned potentials"}, "ground_state": {"method": "r²SCAN+rVV10", "program": "our DFT code", "energy_above_hull_meV_per_atom": 6, "magnetic_order": "none"}, "notes_on_the_results": {"notes": ["The remaining notes are on the crystal's structure and ground state.", "In r²SCAN+rVV10, a gap as narrow as this crystal's is often half the real one, or less."]}, "run_times": {"this_property": ["Our DFT code, r²SCAN+rVV10 single point with Bader charges (20 atoms, 72 k-points): 33 s on 16 vCPUs (AMD EPYC)."]}}